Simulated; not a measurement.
{"formula": "Ba7Sc(BO3)6", "space_group": "R-3", "property": "a calculation that gave no result", "of": {"calculation": "the phonons' Boltzmann equation", "settings": {"functional": "r2SCAN", "temperature": 300, "grain": 100}}, "method": {"name": "the phonons' Boltzmann equation, for the crystal as relaxed in r²SCAN", "program": "dft"}, "notes": ["The remaining notes are on the crystal's structure and ground state.", "Without a U, r²SCAN can turn an insulating oxide or halide with moments into a metal.", "r²SCAN can give a metal moments that are too large, or that the real one lacks, and can choose the wrong order."], "caution": "The crystal's structure or ground state is in some doubt; see the notes after the results.", "structure": {"cell": {"a": 13.128, "c": 9.672}, "sites": [["Ba", "3a", 0, 0, 0], ["Ba", "18f", 0.0434, 0.4691, 0.3052], ["Sc", "3b", 0, 0, 0.5], ["B", "18f", 0.058, 0.1952, 0.2504], ["O", "18f", 0.0026, 0.2532, 0.2019], ["O", "18f", 0.0397, 0.153, 0.3857], ["O", "18f", 0.0452, 0.8661, 0.168]], "relaxed_in": "r²SCAN", "starting_structure": "a guess, made by putting other elements into another crystal's structure, and relaxing or resizing it with learned potentials"}, "ground_state": {"method": "r²SCAN", "program": "dft", "energy_above_hull_meV_per_atom": 9, "magnetic_order": "ferromagnetic", "kind_of_order_is_decided_in_this_method": false}, "notes_on_the_results": {"notes": ["The conductivity isn't settled, since in 11 of the 24 pairs of displaced supercells the electrons settled with other magnetic moments than the crystal's at rest. The supercells have other k-points and another smearing than the ground state, which can change a metal's moments too.", "The remaining notes are on the crystal's structure and ground state.", "The magnetic order is undecided, since the lowest states are too close to rank with confidence.", "The ground state's Fermi level lies less than 0.1 eV below a gap of about 4.8 eV, with 1 hole between them for every 32 atoms. A functional without exact exchange, or a high symmetry, can spread out a carrier that the real crystal traps."]}, "run_times": {"this_calculation": ["Drawing of randomly displaced supercells: 3 s on 4 vCPUs (AMD EPYC).", "r²SCAN single point, 50 runs (spin-polarised): from 68 s (96 atoms, 12 k-points) to 4.9 min (96 atoms, 40 k-points) on 16 vCPUs (AMD EPYC), summing to 2.4 h.", "r²SCAN single point, 2 runs (160 atoms, 36 k-points, spin-polarised): 5.3 to 6.1 min each on 32 vCPUs (AMD EPYC).", "Together these used 44 vCPU-hours."]}}